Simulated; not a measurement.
{"property": "ideal biaxial strength", "host": "C", "host_structure": "diamond-cubic", "load": "biaxial tension in (1 1 1)", "series": ["Ideal strengths of diamond-cubic C", "The ideal strength of diamond-cubic crystals in biaxial tension in (1 1 1)"], "definition": "The crystal is stretched equally along x and y, in (1 1 1), as in a strained film. It is free along the normal, and its atoms relax. The stress is the mean of xx and yy. The x axis is along [1 -1 0]. The ideal strength is the first peak of the true stress against the engineering strain, along a path that keeps the cell's periodicity and the symmetry that the load leaves. It is an upper bound for a crystal with no defects, and real ones usually fail far below it.", "method": "r²SCAN, PBEsol and RPBE each relaxed the crystal and followed its own path, in VASP 6.6.1 (a patched build), in a cell of 2 atoms with 21,952 k-points and Gaussian smearing of 0.1 eV. All values are from plane waves to 600 eV and the PAW dataset C_GW_new. Stresses were corrected for the basis's Pulay stress. An optimiser of ours relaxed whatever the load's symmetry leaves free, until what was left should change the stress by about 1% or 0.02 GPa, though a point, even the peak, can be some 6% high where the crystal is about to give way. The highest point was then nudged, within that symmetry, and relaxed again more tightly. A fall of under 2% or 0.03 GPa isn't counted as a peak. The peak is the highest calculated point, so its strain can be off by half a step, and its stress can be about 2% low. HSE06 is a single point at r²SCAN's peak, on 512 k-points. Its stress is the slope of its energy along that path, with r²SCAN's change to the finer mesh added, so it only estimates its own peak. The runs had no spin. r²SCAN's path was tested near its highest stress, and further back if it was unstable there. The test took the phonons by finite displacements (Phonopy), at the 16 wavevectors of a supercell of 32 atoms with 135 k-points, and long waves in every direction from the elastic constants under that stress. It misses instabilities at other wavevectors, and any that has healed by that strain. Wavevectors are in the conventional cell's reciprocal vectors. Gaps are those on the k-mesh. There is no spin–orbit coupling, zero-point motion or temperature.", "known_errors": "Values of this sort haven't been checked against measurements. In a sample of cases, a finer k-mesh with less smearing moved most peaks by under 1%, but several metals' by up to 7%. Where a curve pauses, the mesh can also decide whether that pause counts as the first peak, and so change the value severalfold. Single points in a second code, our DFT code, on the same structures gave most peak stresses within 2%, and all over 1 GPa within 6%. Where PBEsol's peak was estimated in the same way as HSE06's, as a test, it missed that functional's own by 1% at the median, but by over 10% in a few cases.", "peak_stress_GPa": {"r2SCAN": 98.4, "PBEsol": 99.0, "RPBE": 89.9, "HSE06": 105.9}, "agreement": "The methods span 16 GPa, or 16% of their mean size.", "strain_at_the_peak_percent": {"r2SCAN": 20.0, "PBEsol": 20.0, "RPBE": 20.0}, "how_the_path_ends": {"r2SCAN, PBEsol and RPBE": "The stress passes through a smooth peak."}, "earlier_instability": "In r²SCAN no tested phonon or long wave is clearly unstable at a strain of 16.0%, where the stress is 97% of its highest.", "peak_stress_over_modulus_under_this_load_r2SCAN": 0.076, "unstrained_crystal": {"space_group": "Fd-3m (227)", "conventional_cell_to_which_the_indices_refer": {"r2SCAN": {"a_ang": 3.558}, "PBEsol": {"a_ang": 3.554}, "RPBE": {"a_ang": 3.588}}, "modulus_under_this_load_from_the_elastic_constants_r2SCAN_GPa": 1294, "the_same_from_a_parabola_through_the_path's_first_three_points_r2SCAN_GPa": 1291, "structure_r2SCAN": {"cell_ang": [[-1.258, -0.726, 2.054], [1.258, -0.726, 2.054], [0.0, 1.453, 2.054]], "atoms_ang": ["C 0.000 0.000 0.000", "C 0.000 0.000 1.541"]}}, "path_r2SCAN": {"columns": ["strain_percent", "stress_GPa", "energy_meV_per_atom", "volume_change_percent", "strain_along_z_percent", "the_C–C_bond_that_stretches_most_ang", "gap_eV"], "rows": ["0.0 | -0.04 | 0.0 | 0.0 | 0.0 | 1.541 | 4.36", "0.8 | 9.92 | 2.7 | 1.5 | -0.1 | 1.552 | 4.32", "2.0 | 23.5 | 17.0 | 3.8 | -0.2 | 1.568 | 4.25", "4.0 | 42.8 | 65.2 | 7.8 | -0.3 | 1.595 | 4.1", "6.0 | 58.3 | 139.7 | 11.8 | -0.5 | 1.623 | 3.88", "8.0 | 70.7 | 236.4 | 15.9 | -0.6 | 1.651 | 3.62", "10.0 | 80.2 | 351.3 | 20.1 | -0.8 | 1.679 | 3.32", "12.0 | 87.4 | 481.2 | 24.4 | -0.9 | 1.707 | 3.02", "14.0 | 92.6 | 622.9 | 28.7 | -1.0 | 1.736 | 2.74", "16.0 | 95.9 | 773.7 | 33.1 | -1.1 | 1.764 | 2.48", "18.0 | 97.8 | 931.3 | 37.6 | -1.2 | 1.793 | 1.98", "20.0 | 98.4 | 1093.5 | 42.1 | -1.3 | 1.822 | 1.44", "22.0 | 97.9 | 1258.2 | 46.8 | -1.4 | 1.851 | 0.94", "24.0 | 96.5 | 1423.8 | 51.4 | -1.5 | 1.88 | 0.48", "26.0 | 94.3 | 1588.8 | 56.2 | -1.6 | 1.909 | 0.06"]}, "tests_of_stability_r2SCAN": {"columns": ["strain_percent", "lowest_phonon", "stiffness_of_the_softest_long_wave_GPa"], "rows": ["16.0 | 12.77 THz at q = (0, 0.5, -0.5) | 87.2"]}, "path_PBEsol_strain_percent_and_stress_GPa": "0.0 0.0; 0.8 9.85; 2.0 23.3; 4.0 42.5; 6.0 58.0; 8.0 70.4; 10.0 80.1; 12.0 87.4; 14.0 92.7; 16.0 96.2; 18.0 98.2; 20.0 99.0; 22.0 98.7; 24.0 97.4; 26.0 95.4", "path_RPBE_strain_percent_and_stress_GPa": "0.0 0.01; 0.8 9.23; 2.0 21.8; 4.0 39.6; 6.0 53.9; 8.0 65.3; 10.0 74.0; 12.0 80.5; 14.0 85.1; 16.0 88.0; 18.0 89.5; 20.0 89.9; 22.0 89.2; 24.0 87.7", "at_the_highest_stress_r2SCAN": {"space_group": "R-3m (166)", "stresses_xx_yy_zz_yz_xz_xy_GPa_tension_positive": [98.4, 98.4, 0.01, 0.0, 0.0, 0.0], "bonds_in_the_cell_with_their_lengths_unstrained_and_here_ang": ["3 C–C: 1.54 to 1.82", "1 C–C: 1.54 to 1.50"], "structure": {"cell_ang": [[-1.51, -0.872, 2.028], [1.51, -0.872, 2.028], [0.0, 1.743, 2.028]], "atoms_ang": ["C 0.000 0.000 0.012", "C 0.000 0.000 1.509"]}}, "gaps_there_on_HSE06's_mesh_eV": {"HSE06": 2.35, "r2SCAN": 1.44}, "run_times": ["r²SCAN relaxation of the crystal, in VASP (2 atoms): 60 s on 16 vCPUs (AMD EPYC).", "r²SCAN relaxations along the path, in VASP (2 atoms): 707 s on 16 vCPUs (AMD EPYC).", "HSE06 single point at the peak, in VASP (2 atoms): 82 s on 32 vCPUs (AMD EPYC).", "r²SCAN single point at the peak, in VASP (2 atoms): 11 s on 16 vCPUs (Intel Xeon).", "r²SCAN phonons and stiffness of the unstrained crystal, in VASP (32 atoms): 606 s on 32 vCPUs (AMD EPYC).", "r²SCAN phonons and stiffness of the strained crystal, in VASP (32 atoms): 1,183 s on 32 vCPUs (Intel Xeon).", "PBEsol relaxation of the crystal, in VASP (2 atoms): 18 s on 16 vCPUs (AMD EPYC).", "PBEsol relaxations along the path, in VASP (2 atoms): 431 s on 16 vCPUs (Intel Xeon).", "RPBE relaxation of the crystal, in VASP (2 atoms): 20 s on 16 vCPUs (AMD EPYC).", "RPBE relaxations along the path, in VASP (2 atoms): 254 s on 16 vCPUs (AMD EPYC)."]}